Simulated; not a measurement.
{"series": "On GaF₃(01-12) at its fivefold site, one Ga atom takes one PMe₃ after another", "what_changes": "their number", "about": "These values are gathered from the members' own records, and the series may have further members that aren't given here. A pair of members is compared in the methods that have both. The methods disagree on it if two put it in opposite orders, each by more than any stated margin, and it's otherwise too close to tell if one is within that margin. Signs are counted likewise. A percentage is null where the mean size is within the margin. Agreement between methods doesn't show that they're right.", "quantities": [{"quantity": "the energy of the whole removal from this site, in eV", "methods_and_checks": ["A model of a step in thermal atomic layer etching. Materials and reagents are varied systematically, so this pair needn't be a known or workable etch. Each value is the energy of its equation's right side less the left, so a large positive one is a very unfavourable step. What isn't in square brackets is a gas. Each gas is the one written molecule, though some would condense or form dimers, as those of Al and Ga do strongly. Plane-wave PAW DFT, with no zero-point terms. Learned potentials proposed the structures, r²SCAN+rVV10 converged them, and any other method is a single point on those. RPBE has no dispersion term, so can put a state that dispersion binds, as it does a large adsorbed molecule, far too high. This sort of step hasn't been checked against measurements on surfaces. With two or more ligands on the atom, one search alone can miss a far lower form. "], "members": [{"member": "1", "note": "[surface] + PMe₃ → [vacancy] + GaF₃(PMe₃). In r²SCAN+rVV10 the vacancy can heal by 1.1 eV.", "r²SCAN+rVV10": 2.91, "HSE06-D3(BJ)": 2.44, "rev-vdW-DF2": 2.09, "RPBE": 0.9, "ωB97M-V": 2.85}, {"member": "2", "note": "[surface] + 2 PMe₃ → [vacancy] + GaF₃(PMe₃)₂. In r²SCAN+rVV10 the vacancy can heal by 1.1 eV.", "r²SCAN+rVV10": 2.12, "HSE06-D3(BJ)": 1.73, "rev-vdW-DF2": 1.41, "RPBE": 0.55, "ωB97M-V": 2.17}], "agreement": {"margin": 0.03, "all methods but RPBE": {"on_each_member's_sign": {"agree": 2, "disagree": 0}, "on_each_pair's_order": {"agree": 1, "disagree": 0}}, "all methods": {"on_each_member's_sign": {"agree": 2, "disagree": 0}, "on_each_pair's_order": {"agree": 1, "disagree": 0}}, "HSE06-D3(BJ) against r²SCAN+rVV10": {"on_each_member's_sign": {"agree": 2, "disagree": 0}, "on_each_pair's_order": {"agree": 1, "disagree": 0}, "mean_difference": -0.43, "mean_absolute_difference_as_percent_of_the_mean_size": 17.1, "mean_absolute_difference_in_changes_between_members_as_percent_of_their_mean_size": 10.1}, "rev-vdW-DF2 against r²SCAN+rVV10": {"on_each_member's_sign": {"agree": 2, "disagree": 0}, "on_each_pair's_order": {"agree": 1, "disagree": 0}, "mean_difference": -0.765, "mean_absolute_difference_as_percent_of_the_mean_size": 30.4, "mean_absolute_difference_in_changes_between_members_as_percent_of_their_mean_size": 13.9}, "ωB97M-V against r²SCAN+rVV10": {"on_each_member's_sign": {"agree": 2, "disagree": 0}, "on_each_pair's_order": {"agree": 1, "disagree": 0}, "mean_difference": -0.005, "mean_absolute_difference_as_percent_of_the_mean_size": 2.2, "mean_absolute_difference_in_changes_between_members_as_percent_of_their_mean_size": 13.9}, "RPBE against r²SCAN+rVV10": {"on_each_member's_sign": {"agree": 2, "disagree": 0}, "on_each_pair's_order": {"agree": 1, "disagree": 0}, "mean_difference": -1.79, "mean_absolute_difference_as_percent_of_the_mean_size": 71.2, "mean_absolute_difference_in_changes_between_members_as_percent_of_their_mean_size": 55.7}}}, {"quantity": "the energy of the whole removal from the bulk crystal, in eV", "methods_and_checks": ["A model of a step in thermal atomic layer etching. Materials and reagents are varied systematically, so this pair needn't be a known or workable etch. Each value is the energy of its equation's right side less the left, so a large positive one is a very unfavourable step. What isn't in square brackets is a gas. Each gas is the one written molecule, though some would condense or form dimers, as those of Al and Ga do strongly. Plane-wave PAW DFT, with no zero-point terms. Learned potentials proposed the structures, r²SCAN+rVV10 converged them, and any other method is a single point on those. RPBE has no dispersion term, so can put a state that dispersion binds, as it does a large adsorbed molecule, far too high. This sort of step hasn't been checked against measurements on surfaces. With two or more ligands on the atom, one search alone can miss a far lower form. "], "members": [{"member": "1", "note": "[Ga's share of the crystal] + PMe₃ → GaF₃(PMe₃).", "r²SCAN+rVV10": 1.08, "HSE06-D3(BJ)": 0.74, "rev-vdW-DF2": 0.57, "RPBE": -0.25, "ωB97M-V": 1.06}, {"member": "2", "note": "[Ga's share of the crystal] + 2 PMe₃ → GaF₃(PMe₃)₂.", "r²SCAN+rVV10": 0.29, "HSE06-D3(BJ)": 0.03, "rev-vdW-DF2": -0.11, "RPBE": -0.6, "ωB97M-V": 0.37}], "agreement": {"margin": 0.03, "all methods but RPBE": {"on_each_member's_sign": {"agree": 1, "disagree": 1}, "on_each_pair's_order": {"agree": 1, "disagree": 0}}, "all methods": {"on_each_member's_sign": {"agree": 0, "disagree": 2}, "on_each_pair's_order": {"agree": 1, "disagree": 0}}, "HSE06-D3(BJ) against r²SCAN+rVV10": {"on_each_member's_sign": {"agree": 1, "disagree": 0, "too_close_to_tell": 1}, "on_each_pair's_order": {"agree": 1, "disagree": 0}, "mean_difference": -0.3, "mean_absolute_difference_as_percent_of_the_mean_size": 43.8, "mean_absolute_difference_in_changes_between_members_as_percent_of_their_mean_size": 10.1}, "rev-vdW-DF2 against r²SCAN+rVV10": {"on_each_member's_sign": {"agree": 1, "disagree": 1}, "on_each_pair's_order": {"agree": 1, "disagree": 0}, "mean_difference": -0.455, "mean_absolute_difference_as_percent_of_the_mean_size": 66.4, "mean_absolute_difference_in_changes_between_members_as_percent_of_their_mean_size": 13.9}, "ωB97M-V against r²SCAN+rVV10": {"on_each_member's_sign": {"agree": 2, "disagree": 0}, "on_each_pair's_order": {"agree": 1, "disagree": 0}, "mean_difference": 0.03, "mean_absolute_difference_as_percent_of_the_mean_size": 7.3, "mean_absolute_difference_in_changes_between_members_as_percent_of_their_mean_size": 12.7}, "RPBE against r²SCAN+rVV10": {"on_each_member's_sign": {"agree": 0, "disagree": 2}, "on_each_pair's_order": {"agree": 1, "disagree": 0}, "mean_difference": -1.11, "mean_absolute_difference_as_percent_of_the_mean_size": 162.0, "mean_absolute_difference_in_changes_between_members_as_percent_of_their_mean_size": 55.7}}}]}